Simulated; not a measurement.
{"material": "F-43m InSb(110) on Fd-3m ZnAl₂O₄(110)", "family": "junctions of semiconductors and insulators", "design": {"substrate": "ZnAl2O4", "film": "InSb", "fit": 1}, "method": "One abrupt interface between two stoichiometric slabs in vacuum, at 0 K, with the film strained to the substrate. Indices are on the axes of each space group's standard setting. Each crystal was relaxed beforehand in r²SCAN+rVV10 in VASP. The learned potential PET-MAD ranked its faces and endings, and with D3 chose the arrangement, and but for magnetic metals and some other magnets set the film's thinning and inner displacements and each slab's far face, which DFT holds as they are. r²SCAN+rVV10 in our DFT code (PAW, 480 eV, dipole correction) relaxed up to 6 Å on each side of the interface, and the same atoms of each slab alone, for up to three pairs of endings. The values are those of the pair with the highest work of separation less the cost of its two cuts, which is the potential's less what the bare slabs gain in DFT. Band edges are those of the unstrained bulk crystals in HSE06, plus any spin–orbit shift from r²SCAN in VASP, lined up by the atoms' potentials in each slab's middle, and followed to the interface along any field there.", "check_against_measurements": {"summary": "The valence offsets were compared with published measurements on 103 pairs, whatever face was measured, and the conduction offsets on 40, many of them derived from measured gaps. They were 0.91 and 0.93 eV off (root mean square). Half of the valence offsets were within 0.38 eV, but 19 missed by over 1 eV, and the worst by 3.9 eV. Sorted afterwards, those with a face that is said to be made neutral by a partly filled plane, or with a warning of a field, did no better than predicting no change, and those with a gap of over 6 eV were about 1.2 eV off. The work and the dipole are unchecked. About a fifth of the library was added after this comparison: most of its magnets, ordered alloys and semimetals, every crystal of over 24 atoms, and those with Pr, Nd or a noble gas.", "properties": {"valence offset": {"bar": "missed, with a mean error in a change of 0.92 eV, against a bar of 0.35 and 1.76 for predicting no change", "least_change_taken_as_resolved": "0.95 eV"}, "conduction offset": {"bar": "missed, with a mean error in a change of 0.70 eV, against a bar of 0.35 and 1.42 for predicting no change", "least_change_taken_as_resolved": "0.95 eV"}}}, "known_limit": "Our DFT code often warns that a k-mesh, which is shifted off Γ, lacks the crystal's symmetry. For 107 bulk crystals with that warning, the HSE06 gaps were within 0.1 eV of VASP's. Its effect on the slabs is untested.", "warnings": ["Nothing tests how far the two crystals would react in time, or whether this interface could be grown. Other faces, endings or oxygen contents can give very different values."], "caution": "Some of these results are doubtful; see the notes after them.", "substrate": {"formula": "ZnAl2O4", "space_group": "Fd-3m", "lattice_lengths_A": [8.061, 8.061, 8.061], "face": "(110)", "cells_in_the_ending": 1, "outer_planes_before_relaxing": "AlO, O at 0.3 Å, Zn₂Al₂O₄ at 1.6 Å, Al₂O₂ at 2.9 Å (the cut goes through a plane of Al₂O₂, and leaves it partly filled, with AlO)", "on_the_relaxed_bare_face": "each element's outermost atom lies at a depth of 0.0 Å for O, 0.5 Å for Al and 1.3 Å for Zn", "hse06_gap_eV": 6.04, "r2scan_rvv10_gap_without_spin_orbit_coupling_eV": 4.76, "spin_orbit_coupling_included": true, "bare_ionisation_energy_eV": 8.56, "bare_electron_affinity_eV": 2.53}, "film": {"formula": "InSb", "space_group": "F-43m", "lattice_lengths_A": [6.528, 6.528, 6.528], "face": "(110)", "cells_in_the_ending": 1, "outer_planes_before_relaxing": "InSb, InSb at 2.3 Å", "on_the_relaxed_bare_face": "each element's outermost atom lies at a depth of 0.0 Å for Sb and 0.8 Å for In", "note": "The lattice lengths are the unstrained crystal's, and the bare levels the strained film's.", "hse06_gap_eV": 0.09, "r2scan_rvv10_gap_without_spin_orbit_coupling_eV": 0.09, "spin_orbit_coupling_included": true, "bare_ionisation_energy_eV": 4.61, "bare_electron_affinity_eV": 4.52}, "fit": "3 cells of InSb(110) on 2 of ZnAl₂O₄(110), with [1-1-2] along [001], in 91.9 Å² and 256 atoms; the film is strained by +0.8% and +0.8% in the plane and −0.4% along its normal", "values": {"valence_offset_eV": 3.65, "conduction_offset_eV": -2.3, "work_of_separation_J_per_m2": 0.58, "shortest_distance_across_A": 2.12, "interface_dipole_eV": -0.3, "alignment": "straddling (type I), with the lower conduction edge in InSb and the higher valence edge in InSb"}, "standard_errors": {}, "definitions": {"valence_offset_eV": "The film's valence edge less the substrate's.", "conduction_offset_eV": "The film's conduction edge less the substrate's.", "work_of_separation_J_per_m2": "The energy to part the interface into two relaxed slabs, with the film still strained.", "shortest_distance_across_A": "The shortest distance between an atom of the substrate and one of the film.", "interface_dipole_eV": "How far joining raises the film's levels against the substrate's, from where a common vacuum level puts them."}, "search": ["the learned potential PET-MAD, with D3's dispersion, relaxed 32 placings, and has a work of separation of 0.54 J/m² for this one", "ZnAl₂O₄ ends, before relaxing and in one cell of its face, in AlO, O at 0.3 Å, Zn₂Al₂O₄ at 1.6 Å, Al₂O₂ at 2.9 Å (the cut goes through a plane of Al₂O₂, and leaves it partly filled, with AlO)", "InSb ends, before relaxing and in one cell of its face, in InSb, InSb at 2.3 Å"], "other_endings": [], "bonding": "shortest distance across 2.12 Å (In–O, the film's atom first); contacts within 1.17 times their covalent radii and 0.7 Å of both atoms' shortest: In–O 2.2 per nm² at 2.12–2.21 Å, Sb–Al 1.1 per nm² at 2.66 Å, Sb–Zn 1.1 per nm² at 2.84 Å", "structure": {"cell_A": [[0.0, 8.061, 0.0], [-11.4, 0.0, 0.0], [0.0, 0.0, 56.0]], "symbols": "O Al O Zn Zn Al Al O O O O O O Al Al O O Zn Zn Al Al O O O O O O Al Al O O Zn Zn Al Al O O O O O O Al Al O O Zn Zn Al Al O O O O O O Al Al O O Zn Zn Al Al O O O O O O Al Al O O Zn Zn Al Al O O O O O O Al Al O O Zn Zn Al Al O O O O O Al O O Al O Zn Zn Al Al O O O O O O Al Al O O Zn Zn Al Al O O O O O O Al Al O O Zn Zn Al Al O O O O O O Al Al O O Zn Zn Al Al O O O O O O Al Al O O Zn Zn Al Al O O O O O O Al Al O O Zn Zn Al Al O O O O O O Al Al O O Zn Zn Al Al O O O O O Al O In Sb In Sb In Sb In Sb In Sb In Sb In Sb In Sb In Sb In Sb In Sb In Sb In Sb In Sb In Sb In Sb In Sb In Sb In Sb In Sb In Sb In Sb In Sb In Sb In Sb In Sb In Sb In Sb In Sb In Sb", "substrate_atoms": 196, "positions_from_the_learned_potential_A": [[-2.83, 4.61, 6.57], [-2.85, 3.01, 7.1], [-2.85, 1.2, 7.05], [-2.85, 5.99, 7.87], [-5.7, 3.91, 8.46], [-4.13, 0.88, 8.39], [-1.57, 0.88, 8.4], [-1.53, 2.83, 8.33], [-1.37, 7.19, 8.32], [-4.17, 2.83, 8.32], [-4.33, 7.19, 8.32], [-2.85, 1.16, 9.67], [-5.7, 0.92, 9.38], [-5.7, 7.0, 9.52], [-2.85, 3.04, 9.79], [-2.85, 4.9, 9.83], [-5.7, 5.15, 9.83], [-5.7, 1.97, 11.09], [-2.85, 7.97, 11.17], [-1.44, 5.07, 11.1], [-4.26, 5.07, 11.1], [-4.46, 6.94, 11.11], [-4.14, 3.13, 11.14], [-1.24, 6.94, 11.11], [-1.56, 3.14, 11.14], [-5.7, 5.15, 12.37], [-2.85, 4.92, 12.37], [-2.85, 3.02, 12.53], [-5.7, 7.05, 12.53], [-5.7, 0.89, 12.7], [-2.85, 1.12, 12.7], [-2.85, 6.05, 13.96], [-5.7, 4.03, 13.96], [-4.28, 1.01, 13.96], [-1.42, 1.01, 13.96], [-1.59, 2.91, 13.96], [-1.26, 7.17, 13.96], [-4.11, 2.91, 13.96], [-4.44, 7.17, 13.96], [-2.85, 1.12, 15.22], [-5.7, 0.89, 15.22], [-5.7, 7.05, 15.38], [-2.85, 3.02, 15.38], [-2.85, 4.92, 15.55], [-5.7, 5.15, 15.55], [-5.7, 2.02, 16.81], [-2.85, 0.0, 16.81], [-1.42, 5.04, 16.81], [-4.28, 5.04, 16.81], [-4.44, 6.94, 16.81], [-4.11, 3.14, 16.81], [-1.26, 6.94, 16.81], [-1.59, 3.14, 16.81], [-5.7, 5.15, 18.07], [-2.85, 4.92, 18.07], [-2.85, 3.02, 18.23], [-5.7, 7.05, 18.23], [-5.7, 0.89, 18.4], [-2.85, 1.12, 18.4], [-2.85, 6.05, 19.66], [-5.7, 4.03, 19.66], [-4.28, 1.01, 19.66], [-1.42, 1.01, 19.66], [-1.59, 2.91, 19.66], [-1.26, 7.17, 19.66], [-4.11, 2.91, 19.66], [-4.44, 7.17, 19.66], [-2.85, 1.12, 20.92], [-5.7, 0.89, 20.92], [-5.7, 7.05, 21.08], [-2.85, 3.02, 21.08], [-2.85, 4.92, 21.25], [-5.7, 5.15, 21.25], [-5.67, 2.03, 22.45], [-2.84, 7.97, 22.43], [-1.42, 5.06, 22.53], [-4.26, 5.04, 22.5], [-4.45, 6.91, 22.51], [-4.12, 3.16, 22.5], [-1.24, 6.94, 22.52], [-1.57, 3.16, 22.5], [-5.73, 5.09, 23.83], [-2.85, 4.93, 23.78], [-2.83, 3.07, 23.89], [-5.68, 6.97, 24.03], [-5.63, 0.94, 24.1], [-2.82, 1.19, 23.91], [-2.84, 6.08, 25.46], [-5.83, 3.83, 25.24], [-4.11, 0.9, 25.18], [-1.55, 0.93, 25.21], [-1.52, 2.89, 25.37], [-1.3, 7.23, 25.28], [-4.18, 2.85, 25.32], [-4.37, 7.21, 25.24], [-2.84, 1.1, 26.47], [-2.88, 2.97, 26.64], [-2.9, 4.77, 26.85], [-8.53, 4.61, 6.57], [-8.55, 3.01, 7.1], [-8.55, 1.2, 7.05], [-8.55, 5.99, 7.87], [-0.0, 3.91, 8.46], [-9.83, 0.88, 8.39], [-7.27, 0.88, 8.4], [-7.23, 2.83, 8.33], [-7.07, 7.19, 8.32], [-9.87, 2.83, 8.32], [-10.03, 7.19, 8.32], [-8.55, 1.16, 9.67], [-11.4, 0.92, 9.38], [-11.4, 7.0, 9.52], [-8.55, 3.04, 9.79], [-8.55, 4.9, 9.83], [-11.4, 5.15, 9.83], [-0.0, 1.97, 11.09], [-8.55, 7.97, 11.17], [-7.14, 5.07, 11.1], [-9.96, 5.07, 11.1], [-10.16, 6.94, 11.11], [-9.84, 3.13, 11.14], [-6.94, 6.94, 11.11], [-7.26, 3.14, 11.14], [0.0, 5.15, 12.37], [-8.55, 4.92, 12.37], [-8.55, 3.02, 12.53], [0.0, 7.05, 12.53], [0.0, 0.89, 12.7], [-8.55, 1.12, 12.7], [-8.55, 6.05, 13.96], [0.0, 4.03, 13.96], [-9.98, 1.01, 13.96], [-7.12, 1.01, 13.96], [-7.29, 2.91, 13.96], [-6.96, 7.17, 13.96], [-9.81, 2.91, 13.96], [-10.14, 7.17, 13.96], [-8.55, 1.12, 15.22], [0.0, 0.89, 15.22], [0.0, 7.05, 15.38], [-8.55, 3.02, 15.38], [-8.55, 4.92, 15.55], [0.0, 5.15, 15.55], [0.0, 2.02, 16.81], [-8.55, 0.0, 16.81], [-7.12, 5.04, 16.81], [-9.98, 5.04, 16.81], [-10.14, 6.94, 16.81], [-9.81, 3.14, 16.81], [-6.96, 6.94, 16.81], [-7.29, 3.14, 16.81], [0.0, 5.15, 18.07], [-8.55, 4.92, 18.07], [-8.55, 3.02, 18.23], [0.0, 7.05, 18.23], [0.0, 0.89, 18.4], [-8.55, 1.12, 18.4], [-8.55, 6.05, 19.66], [0.0, 4.03, 19.66], [-9.98, 1.01, 19.66], [-7.12, 1.01, 19.66], [-7.29, 2.91, 19.66], [-6.96, 7.17, 19.66], [-9.81, 2.91, 19.66], [-10.14, 7.17, 19.66], [-8.55, 1.12, 20.92], [0.0, 0.89, 20.92], [0.0, 7.05, 21.08], [-8.55, 3.02, 21.08], [-8.55, 4.92, 21.25], [0.0, 5.15, 21.25], [-0.04, 1.99, 22.51], [-8.55, 7.99, 22.45], [-7.14, 5.06, 22.51], [-9.99, 5.07, 22.51], [-10.15, 6.95, 22.52], [-9.87, 3.14, 22.43], [-6.95, 6.94, 22.51], [-7.29, 3.12, 22.55], [-11.39, 5.13, 23.84], [-8.54, 4.91, 23.78], [-8.69, 3.07, 23.79], [-11.37, 7.01, 24.07], [-11.4, 0.98, 24.22], [-8.55, 1.2, 24.03], [-8.54, 5.98, 25.57], [-0.02, 4.17, 25.58], [-9.92, 0.98, 25.26], [-7.12, 0.88, 25.04], [-7.15, 2.51, 25.75], [-7.07, 7.23, 25.21], [-9.81, 2.98, 25.21], [-9.99, 7.25, 25.28], [-9.36, 1.38, 26.95], [-8.66, 3.04, 26.62], [-8.2, 4.66, 26.91], [-1.99, 0.79, 48.62], [-10.71, 1.03, 49.43], [-2.29, 5.26, 46.95], [-3.24, 2.58, 46.87], [-2.26, 1.18, 44.6], [-10.82, 1.19, 44.6], [-2.26, 5.21, 42.3], [-3.22, 2.54, 42.31], [-2.26, 1.18, 40.01], [-10.82, 1.19, 40.01], [-2.26, 5.21, 37.71], [-3.22, 2.54, 37.71], [-2.26, 1.18, 35.41], [-10.82, 1.19, 35.41], [-2.26, 5.21, 33.11], [-3.22, 2.54, 33.11], [-2.06, 1.06, 30.98], [-10.67, 1.16, 30.72], [-2.18, 5.33, 28.76], [-3.29, 2.79, 29.26], [-5.79, 6.17, 48.62], [-3.11, 6.4, 49.43], [-6.09, 2.57, 46.95], [-7.04, 7.95, 46.87], [-6.06, 6.56, 44.6], [-3.22, 6.57, 44.6], [-6.06, 2.53, 42.3], [-7.02, 7.91, 42.31], [-6.06, 6.56, 40.01], [-3.22, 6.57, 40.01], [-6.06, 2.53, 37.71], [-7.02, 7.91, 37.71], [-6.06, 6.56, 35.41], [-3.22, 6.57, 35.41], [-6.06, 2.53, 33.11], [-7.02, 7.91, 33.11], [-6.12, 6.58, 30.8], [-3.29, 6.63, 30.94], [-5.96, 2.09, 29.32], [-6.59, 7.65, 28.27], [-9.59, 3.48, 48.62], [-6.91, 3.72, 49.43], [-9.89, 7.94, 46.95], [-10.84, 5.26, 46.87], [-9.86, 3.87, 44.6], [-7.02, 3.88, 44.6], [-9.86, 7.9, 42.3], [-10.82, 5.22, 42.31], [-9.86, 3.87, 40.01], [-7.02, 3.88, 40.01], [-9.86, 7.9, 37.71], [-10.82, 5.22, 37.71], [-9.86, 3.87, 35.41], [-7.02, 3.88, 35.41], [-9.86, 7.9, 33.11], [-10.82, 5.22, 33.11], [-10.08, 3.97, 30.59], [-7.23, 3.96, 30.92], [-9.39, 7.85, 28.48], [-10.87, 5.3, 28.11]], "relaxed_positions_A": [[-2.83, 4.61, 6.57], [-2.85, 3.01, 7.1], [-2.85, 1.2, 7.05], [-2.85, 5.99, 7.87], [-5.7, 3.91, 8.46], [-4.13, 0.88, 8.39], [-1.57, 0.88, 8.4], [-1.53, 2.83, 8.33], [-1.37, 7.19, 8.32], [-4.17, 2.83, 8.32], [-4.33, 7.19, 8.32], [-2.85, 1.16, 9.67], [-5.7, 0.92, 9.38], [-5.7, 7.0, 9.52], [-2.85, 3.04, 9.79], [-2.85, 4.9, 9.83], [-5.7, 5.15, 9.83], [-5.7, 1.97, 11.09], [-2.85, 7.97, 11.17], [-1.44, 5.07, 11.1], [-4.26, 5.07, 11.1], [-4.46, 6.94, 11.11], [-4.14, 3.13, 11.14], [-1.24, 6.94, 11.11], [-1.56, 3.14, 11.14], [-5.7, 5.15, 12.37], [-2.85, 4.92, 12.37], [-2.85, 3.02, 12.53], [-5.7, 7.05, 12.53], [-5.7, 0.89, 12.7], [-2.85, 1.12, 12.7], [-2.85, 6.05, 13.96], [-5.7, 4.03, 13.96], [-4.28, 1.01, 13.96], [-1.42, 1.01, 13.96], [-1.59, 2.91, 13.96], [-1.26, 7.17, 13.96], [-4.11, 2.91, 13.96], [-4.44, 7.17, 13.96], [-2.85, 1.12, 15.22], [-5.7, 0.89, 15.22], [-5.7, 7.05, 15.38], [-2.85, 3.02, 15.38], [-2.85, 4.92, 15.55], [-5.7, 5.15, 15.55], [-5.7, 2.02, 16.81], [-2.85, 0.0, 16.81], [-1.42, 5.04, 16.81], [-4.28, 5.04, 16.81], [-4.44, 6.94, 16.81], [-4.11, 3.14, 16.81], [-1.26, 6.94, 16.81], [-1.59, 3.14, 16.81], [-5.7, 5.15, 18.07], [-2.85, 4.92, 18.07], [-2.85, 3.02, 18.23], [-5.7, 7.05, 18.23], [-5.7, 0.89, 18.4], [-2.85, 1.12, 18.4], [-2.85, 6.05, 19.66], [-5.7, 4.03, 19.66], [-4.28, 1.01, 19.66], [-1.42, 1.01, 19.66], [-1.59, 2.91, 19.66], [-1.26, 7.17, 19.66], [-4.11, 2.91, 19.66], [-4.44, 7.17, 19.66], [-2.85, 1.12, 20.92], [-5.7, 0.89, 20.92], [-5.7, 7.05, 21.08], [-2.85, 3.02, 21.08], [-2.85, 4.92, 21.25], [-5.7, 5.15, 21.25], [-5.68, 2.04, 22.47], [-2.85, 7.98, 22.46], [-1.43, 5.06, 22.54], [-4.27, 5.03, 22.52], [-4.45, 6.9, 22.5], [-4.12, 3.16, 22.48], [-1.23, 6.95, 22.52], [-1.58, 3.16, 22.5], [-5.73, 5.06, 23.84], [-2.85, 4.94, 23.78], [-2.86, 3.09, 23.91], [-5.65, 6.94, 24.03], [-5.62, 0.91, 24.06], [-2.83, 1.21, 23.92], [-2.84, 6.09, 25.49], [-5.99, 3.95, 25.53], [-4.14, 0.94, 25.19], [-1.56, 0.94, 25.23], [-1.54, 2.91, 25.37], [-1.3, 7.24, 25.28], [-4.23, 2.9, 25.32], [-4.35, 7.23, 25.24], [-2.87, 1.12, 26.47], [-2.92, 2.99, 26.64], [-2.88, 4.78, 26.89], [-8.53, 4.61, 6.57], [-8.55, 3.01, 7.1], [-8.55, 1.2, 7.05], [-8.55, 5.99, 7.87], [-0.0, 3.91, 8.46], [-9.83, 0.88, 8.39], [-7.27, 0.88, 8.4], [-7.23, 2.83, 8.33], [-7.07, 7.19, 8.32], [-9.87, 2.83, 8.32], [-10.03, 7.19, 8.32], [-8.55, 1.16, 9.67], [-11.4, 0.92, 9.38], [-11.4, 7.0, 9.52], [-8.55, 3.04, 9.79], [-8.55, 4.9, 9.83], [-11.4, 5.15, 9.83], [-0.0, 1.97, 11.09], [-8.55, 7.97, 11.17], [-7.14, 5.07, 11.1], [-9.96, 5.07, 11.1], [-10.16, 6.94, 11.11], [-9.84, 3.13, 11.14], [-6.94, 6.94, 11.11], [-7.26, 3.14, 11.14], [0.0, 5.15, 12.37], [-8.55, 4.92, 12.37], [-8.55, 3.02, 12.53], [0.0, 7.05, 12.53], [0.0, 0.89, 12.7], [-8.55, 1.12, 12.7], [-8.55, 6.05, 13.96], [0.0, 4.03, 13.96], [-9.98, 1.01, 13.96], [-7.12, 1.01, 13.96], [-7.29, 2.91, 13.96], [-6.96, 7.17, 13.96], [-9.81, 2.91, 13.96], [-10.14, 7.17, 13.96], [-8.55, 1.12, 15.22], [0.0, 0.89, 15.22], [0.0, 7.05, 15.38], [-8.55, 3.02, 15.38], [-8.55, 4.92, 15.55], [0.0, 5.15, 15.55], [0.0, 2.02, 16.81], [-8.55, 0.0, 16.81], [-7.12, 5.04, 16.81], [-9.98, 5.04, 16.81], [-10.14, 6.94, 16.81], [-9.81, 3.14, 16.81], [-6.96, 6.94, 16.81], [-7.29, 3.14, 16.81], [0.0, 5.15, 18.07], [-8.55, 4.92, 18.07], [-8.55, 3.02, 18.23], [0.0, 7.05, 18.23], [0.0, 0.89, 18.4], [-8.55, 1.12, 18.4], [-8.55, 6.05, 19.66], [0.0, 4.03, 19.66], [-9.98, 1.01, 19.66], [-7.12, 1.01, 19.66], [-7.29, 2.91, 19.66], [-6.96, 7.17, 19.66], [-9.81, 2.91, 19.66], [-10.14, 7.17, 19.66], [-8.55, 1.12, 20.92], [0.0, 0.89, 20.92], [0.0, 7.05, 21.08], [-8.55, 3.02, 21.08], [-8.55, 4.92, 21.25], [0.0, 5.15, 21.25], [-0.06, 1.98, 22.53], [-8.54, 8.0, 22.48], [-7.13, 5.06, 22.53], [-9.99, 5.08, 22.51], [-10.15, 6.96, 22.52], [-9.89, 3.14, 22.42], [-6.95, 6.93, 22.5], [-7.31, 3.12, 22.54], [-11.38, 5.13, 23.84], [-8.56, 4.91, 23.75], [-8.71, 3.07, 23.77], [-11.36, 7.01, 24.09], [-11.38, 0.99, 24.25], [-8.53, 1.22, 24.05], [-8.52, 5.97, 25.53], [0.02, 4.13, 25.57], [-9.91, 0.98, 25.31], [-7.09, 0.83, 25.03], [-7.01, 2.23, 26.03], [-7.05, 7.18, 25.18], [-9.72, 2.99, 25.25], [-9.96, 7.24, 25.28], [-9.4, 1.37, 27.01], [-8.53, 2.97, 26.64], [-7.71, 4.54, 26.55], [-1.91, 0.75, 48.65], [-10.63, 0.99, 49.46], [-2.2, 5.21, 46.98], [-3.16, 2.53, 46.9], [-2.18, 1.14, 44.63], [-10.74, 1.15, 44.63], [-2.18, 5.17, 42.33], [-3.14, 2.49, 42.33], [-2.18, 1.14, 40.03], [-10.74, 1.15, 40.03], [-2.18, 5.17, 37.74], [-3.14, 2.49, 37.74], [-2.18, 1.14, 35.44], [-10.74, 1.15, 35.44], [-2.18, 5.17, 33.14], [-3.14, 2.49, 33.14], [-2.01, 1.05, 31.0], [-10.61, 1.11, 30.75], [-2.1, 5.27, 28.79], [-3.26, 2.76, 29.27], [-5.71, 6.12, 48.65], [-3.03, 6.36, 49.46], [-6.0, 2.53, 46.98], [-6.96, 7.91, 46.9], [-5.98, 6.52, 44.63], [-3.14, 6.52, 44.63], [-5.98, 2.48, 42.33], [-6.94, 7.87, 42.33], [-5.98, 6.52, 40.03], [-3.14, 6.52, 40.03], [-5.98, 2.48, 37.74], [-6.94, 7.87, 37.74], [-5.98, 6.52, 35.44], [-3.14, 6.52, 35.44], [-5.98, 2.48, 33.14], [-6.94, 7.87, 33.14], [-6.03, 6.51, 30.85], [-3.19, 6.61, 30.96], [-5.92, 2.02, 29.26], [-6.55, 7.54, 28.31], [-9.51, 3.44, 48.65], [-6.83, 3.68, 49.46], [-9.8, 7.9, 46.98], [-10.76, 5.22, 46.9], [-9.78, 3.83, 44.63], [-6.94, 3.84, 44.63], [-9.78, 7.86, 42.33], [-10.74, 5.18, 42.33], [-9.78, 3.83, 40.03], [-6.94, 3.84, 40.03], [-9.78, 7.86, 37.74], [-10.74, 5.18, 37.74], [-9.78, 3.83, 35.44], [-6.94, 3.84, 35.44], [-9.78, 7.86, 33.14], [-10.74, 5.18, 33.14], [-9.98, 3.91, 30.66], [-7.14, 3.9, 30.91], [-9.36, 7.83, 28.53], [-10.75, 5.22, 28.12]], "largest_force_eV_per_A": 0.053}, "notes_on_the_results": {"warnings": ["ZnAl₂O₄'s bare levels, and so the dipole, are those of its partly filled plane, and may be far from a real surface's. So may the line-up, where the crystals hardly bond.", "r²SCAN inverts InSb's bands, at least with spin–orbit coupling, so its shifts are those of its p and s levels at Γ, which were told apart once beforehand. Its edges are less sure for that."]}, "run_times": ["structure search with the learned potential PET-MAD and D3 (256 atoms): 929 s on 16 vCPUs (AMD EPYC).", "r²SCAN+rVV10 potentials and edges of a bulk crystal in our DFT code, 2 runs (2 to 14 atoms): 5 to 7 s each on 16 vCPUs (AMD EPYC).", "HSE06 band edges of a bulk crystal in our DFT code, 2 runs (2 to 14 atoms): 6 to 9 s each on 16 vCPUs (AMD EPYC).", "r²SCAN+rVV10 relaxation of a slab in our DFT code, 3 runs (60 to 256 atoms): 51 to 825 s each on 16 vCPUs (AMD EPYC, Intel Xeon).", "r²SCAN+rVV10 single point of a slab in our DFT code, 3 runs (60 to 256 atoms): 63 to 453 s each on 16 vCPUs (AMD EPYC, Intel Xeon)."]}